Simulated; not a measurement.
{"material": "Cmcm VB(010) on F-43m ScPdSb(110)", "family": "metals on semiconductors and insulators", "design": {"substrate": "ScPdSb", "film": "VB", "fit": 1}, "method": "One abrupt interface between two stoichiometric slabs in vacuum, at 0 K, with the film strained to the substrate. Indices are on the axes of each space group's standard setting. Each crystal was relaxed beforehand in r²SCAN+rVV10 in VASP. The learned potential PET-MAD ranked its faces and endings, and with D3 chose the arrangement, and but for magnetic metals and some other magnets set the film's thinning and inner displacements and each slab's far face, which DFT holds as they are. r²SCAN+rVV10 in our DFT code (PAW, 480 eV, dipole correction) relaxed up to 6 Å on each side of the interface, and the same atoms of each slab alone, for up to three pairs of endings. The values are those of the pair with the highest work of separation less the cost of its two cuts, which is the potential's less what the bare slabs gain in DFT. Band edges are those of the unstrained bulk crystals in HSE06, plus any spin–orbit shift from r²SCAN in VASP, lined up by the atoms' potentials in each slab's middle, and followed to the interface along any field there.", "check_against_measurements": {"summary": "The barriers were compared with published measurements on 249 pairs, whatever face was measured and with a pair's two barriers related by its measured gap, and were 0.45 eV off for electrons and 0.53 for holes (root mean square), with the largest misses on wide gaps. Their differences between two substrates under one metal beat predicting none, though for electrons only narrowly without the gaps of over 5 eV, but those between two metals on one substrate didn't: they were 0.44 eV off against 0.38, though 70% of those measured at 0.2 eV or more had the right sign. The works were compared with those of 62 pairs, mostly from liquid drops on ceramics or glass and then raised by 28% (the median by which the solid metals' calculated surface energies exceed their liquids' measured surface tensions), and were 0.76 J/m² too high on average, most of all on nitrides, SiC and diamond, and their differences were worse than predicting none (1.04 against 0.54 J/m²). The dipole is unchecked. Where two metals' barriers were calculated to differ by 0.65 eV or more, the measured difference was typically a third of that, so a ranking of metals is the calculation's, and may not hold in real contacts. The 25 electron barriers that were calculated at 0.6 eV or less, with 1.5 eV or more for holes, were 0.5 eV too low on average. About a fifth of the library was added after this comparison: most of its magnets, ordered alloys and semimetals, every crystal of over 24 atoms, and those with Pr, Nd or a noble gas. Eleven electron barriers with those metals, seven of them Cr's, were then 0.77 eV off, or 0.43 without Cr on BN, which was 2.2 eV too low. Three more were stopped unfinished.", "properties": {"electron barrier": {"bar": "missed, with an error in a change of substrate of 0.63 eV, against a bar of 0.40 and 1.31 for predicting no change", "least_change_taken_as_resolved": "0.65 eV"}, "hole barrier": {"bar": "missed, with an error in a change of substrate of 0.80 eV, against a bar of 0.40 and 1.71 for predicting no change", "least_change_taken_as_resolved": "0.8 eV"}}, "failed": {"a barrier's change between two metals on one substrate": "an error of 0.44 eV, against a bar of 0.40 and 0.38 for predicting no change", "work of separation": "an error in a change of 1.04 J/m², against a bar of 0.45 and 0.54 for predicting no change"}}, "known_limit": "Against measurements of liquid metals on crystals with a gap, this method's works of separation did worse than predicting no change. They are those of ideal, clean faces, and can be many times the measured ones, above all on diamond, SiC and nitrides. Our DFT code often warns that a k-mesh, which is shifted off Γ, lacks the crystal's symmetry. For 107 bulk crystals with that warning, the HSE06 gaps were within 0.1 eV of VASP's. Its effect on the slabs is untested.", "warnings": ["Nothing tests how far the two crystals would react in time, or whether this interface could be grown. Other faces, endings or oxygen contents can give very different values."], "caution": "Some of these results are doubtful; see the notes after them.", "substrate": {"formula": "ScPdSb", "space_group": "F-43m", "lattice_lengths_A": [6.328, 6.328, 6.328], "face": "(110)", "cells_in_the_ending": 1, "outer_planes_before_relaxing": "ScPdSb, ScPdSb at 2.2 Å", "on_the_relaxed_bare_face": "each element's outermost atom lies at a depth of 0.0 Å for Sb, 0.3 Å for Sc and 0.3 Å for Pd", "hse06_gap_eV": 0.4, "r2scan_rvv10_gap_without_spin_orbit_coupling_eV": 0.33, "spin_orbit_coupling_included": true, "bare_ionisation_energy_eV": 3.98, "bare_electron_affinity_eV": 3.58}, "film": {"formula": "VB", "space_group": "Cmcm", "lattice_lengths_A": [3.031, 7.999, 2.955], "face": "(010)", "cells_in_the_ending": 1, "outer_planes_before_relaxing": "V, B at 0.7 Å, B at 1.7 Å, V at 2.4 Å", "on_the_relaxed_bare_face": "each element's outermost atom lies at a depth of 0.0 Å for V and 0.5 Å for B", "note": "The lattice lengths are the unstrained crystal's, and the bare levels the strained film's.", "bare_work_function_eV": 3.62}, "fit": "6 cells of VB(010) on 2 of ScPdSb(110), with [100] along [001], in 56.6 Å² and 132 atoms; the film is strained by +4.4% and +0.9% in the plane and −0.7% along its normal", "values": {"electron_barrier_eV": 0.48, "hole_barrier_eV": -0.08, "work_of_separation_J_per_m2": 2.84, "shortest_distance_across_A": 2.49, "interface_dipole_eV": -0.44}, "standard_errors": {"electron_barrier_eV": 0.2, "hole_barrier_eV": 0.2, "interface_dipole_eV": 0.2}, "definitions": {"electron_barrier_eV": "The substrate's conduction edge less the Fermi level.", "hole_barrier_eV": "The Fermi level less the substrate's valence edge.", "work_of_separation_J_per_m2": "The energy to part the interface into two relaxed slabs, with the film still strained.", "shortest_distance_across_A": "The shortest distance between an atom of the substrate and one of the film.", "interface_dipole_eV": "How far joining raises the film's levels against the substrate's, from where a common vacuum level puts them.", "standard_errors": "Rough allowances for tied endings, a field in a slab, charge in r²SCAN's bands or a semimetal's gap on the k-mesh. They aren't statistical, and leave out the method's own error."}, "search": ["the learned potential PET-MAD, with D3's dispersion, relaxed 32 placings of 2 pairs of endings, and has a work of separation of 3.04 J/m² for this one", "ScPdSb ends, before relaxing and in one cell of its face, in ScPdSb, ScPdSb at 2.2 Å", "VB ends, before relaxing and in one cell of its face, in V, B at 0.7 Å, B at 1.7 Å, V at 2.4 Å"], "other_endings": ["in the same DFT with VB ending in B, V at 0.7 Å, V at 2.3 Å, B at 3.0 Å, which ranks 0.75 J/m² behind: electron barrier 0.42 eV, hole barrier −0.02 eV, dipole +1.38 eV and work of separation 2.52 J/m², with a bare work function of 5.38 eV for VB and B–Pd nearest across (its joined cell's furthest atom, of Pd, moved 0.62 Å; less sure, for charge in r²SCAN's own bands and a negative barrier)"], "bonding": "shortest distance across 2.49 Å (V–Pd, the film's atom first); contacts within 1.17 times their covalent radii and 0.7 Å of both atoms' shortest: V–Pd 7.1 per nm² at 2.49–3.12 Å, B–Sc 1.8 per nm² at 2.68 Å, V–Sb 10.6 per nm² at 2.70–2.93 Å, V–Sc 10.6 per nm² at 2.80–3.11 Å", "structure": {"cell_A": [[0.0, 6.328, 0.0], [-8.949, 0.0, 0.0], [0.0, 0.0, 46.08]], "symbols": "Sc Pd Sb Sc Pd Sb Sc Pd Sb Sc Pd Sb Sc Pd Sb Sc Pd Sb Sc Pd Sb Sc Pd Sb Sc Pd Sb Sc Pd Sb Sc Pd Sb Sc Pd Sb Sc Pd Sb Sc Pd Sb Sc Pd Sb Sc Pd Sb Sc Pd Sb Sc Pd Sb Sc Pd Sb Sc Pd Sb V B B V V B B V V B B V V B B V V B B V V B B V V B B V V B B V V B B V V B B V V B B V V B B V V B B V V B B V V B B V V B B V V B B V V B B V", "substrate_atoms": 60, "positions_from_the_learned_potential_A": [[-2.23, 3.11, 7.04], [-4.47, 1.5, 7.02], [-2.23, 6.23, 6.76], [-4.47, 6.32, 9.12], [-2.24, 4.74, 9.18], [-4.47, 3.17, 9.14], [-2.24, 3.16, 11.38], [-4.47, 1.58, 11.38], [-2.24, 0.0, 11.38], [-4.47, 0.0, 13.62], [-2.24, 4.75, 13.62], [-4.47, 3.16, 13.62], [-2.24, 3.16, 15.86], [-4.47, 1.58, 15.86], [-2.24, 0.0, 15.86], [-4.47, 0.0, 18.1], [-2.24, 4.75, 18.1], [-4.47, 3.16, 18.1], [-2.24, 3.16, 20.33], [-4.47, 1.58, 20.33], [-2.24, 0.0, 20.33], [-4.47, 0.01, 22.57], [-2.25, 4.74, 22.56], [-4.48, 3.16, 22.57], [-2.25, 3.15, 24.78], [-4.48, 1.61, 24.83], [-2.26, 6.32, 24.78], [-4.48, 6.21, 27.1], [-2.11, 4.73, 26.95], [-4.48, 2.96, 27.29], [-6.71, 3.11, 7.04], [-8.94, 1.5, 7.02], [-6.7, 6.23, 6.76], [-8.95, 6.32, 9.12], [-6.71, 4.74, 9.18], [-8.95, 3.17, 9.14], [-6.71, 3.16, 11.38], [0.0, 1.58, 11.38], [-6.71, 0.0, 11.38], [-8.95, 0.0, 13.62], [-6.71, 4.75, 13.62], [0.0, 3.16, 13.62], [-6.71, 3.16, 15.86], [0.0, 1.58, 15.86], [-6.71, 0.0, 15.86], [0.0, 0.0, 18.1], [-6.71, 4.75, 18.1], [-8.95, 3.16, 18.1], [-6.71, 3.16, 20.33], [-8.95, 1.58, 20.33], [-6.71, 0.0, 20.33], [-8.95, 6.31, 22.53], [-6.71, 4.74, 22.56], [-0.0, 3.18, 22.54], [-6.71, 3.15, 24.78], [-0.0, 1.56, 24.7], [-6.7, 6.32, 24.78], [-8.94, 6.3, 26.92], [-6.85, 4.71, 26.94], [-0.0, 2.97, 27.0], [-1.51, 4.54, 39.32], [-0.02, 6.11, 38.81], [-1.51, 6.12, 37.79], [-0.02, 1.37, 37.15], [-1.51, 6.12, 35.49], [-0.02, 4.54, 34.85], [-1.51, 4.54, 33.84], [-0.02, 6.12, 33.19], [-1.51, 4.55, 31.53], [-0.02, 6.12, 30.86], [-1.5, 6.12, 29.87], [-0.02, 1.44, 29.32], [-1.51, 1.37, 39.32], [-0.02, 2.95, 38.81], [-1.51, 2.95, 37.79], [-0.02, 4.54, 37.15], [-1.51, 2.95, 35.49], [-0.02, 1.37, 34.85], [-1.51, 1.37, 33.84], [-0.02, 2.95, 33.2], [-1.51, 1.37, 31.54], [-0.02, 2.97, 30.9], [-1.52, 2.96, 29.95], [-0.02, 4.5, 29.25], [-4.49, 4.54, 39.32], [-3.0, 6.11, 38.81], [-4.49, 6.12, 37.79], [-3.0, 1.37, 37.15], [-4.49, 6.12, 35.49], [-3.0, 4.54, 34.85], [-4.49, 4.54, 33.84], [-3.0, 6.12, 33.19], [-4.49, 4.55, 31.52], [-3.0, 6.12, 30.85], [-4.49, 6.13, 29.8], [-2.96, 1.37, 29.25], [-4.49, 1.37, 39.32], [-3.0, 2.95, 38.81], [-4.49, 2.95, 37.79], [-3.0, 4.54, 37.15], [-4.49, 2.95, 35.49], [-3.0, 1.37, 34.85], [-4.49, 1.37, 33.84], [-3.0, 2.95, 33.2], [-4.49, 1.35, 31.53], [-3.0, 2.94, 30.9], [-4.49, 2.93, 29.98], [-3.03, 4.5, 29.29], [-7.48, 4.54, 39.32], [-5.99, 6.11, 38.81], [-7.48, 6.12, 37.79], [-5.98, 1.37, 37.15], [-7.48, 6.12, 35.49], [-5.98, 4.54, 34.85], [-7.48, 4.54, 33.84], [-5.98, 6.12, 33.19], [-7.47, 4.55, 31.53], [-5.98, 6.12, 30.85], [-7.49, 6.12, 29.87], [-6.03, 1.37, 29.24], [-7.48, 1.37, 39.32], [-5.99, 2.95, 38.81], [-7.48, 2.95, 37.79], [-5.98, 4.54, 37.15], [-7.48, 2.95, 35.49], [-5.98, 1.37, 34.85], [-7.48, 1.37, 33.84], [-5.98, 2.95, 33.21], [-7.47, 1.37, 31.54], [-5.99, 2.94, 30.9], [-7.47, 2.96, 29.95], [-5.95, 4.5, 29.29]], "relaxed_positions_A": [[-2.23, 3.11, 7.04], [-4.47, 1.5, 7.02], [-2.23, 6.23, 6.76], [-4.47, 6.32, 9.12], [-2.24, 4.74, 9.18], [-4.47, 3.17, 9.14], [-2.24, 3.16, 11.38], [-4.47, 1.58, 11.38], [-2.24, 0.0, 11.38], [-4.47, 0.0, 13.62], [-2.24, 4.75, 13.62], [-4.47, 3.16, 13.62], [-2.24, 3.16, 15.86], [-4.47, 1.58, 15.86], [-2.24, 0.0, 15.86], [-4.47, 0.0, 18.1], [-2.24, 4.75, 18.1], [-4.47, 3.16, 18.1], [-2.24, 3.16, 20.33], [-4.47, 1.58, 20.33], [-2.24, 0.0, 20.33], [-4.48, 0.01, 22.59], [-2.25, 4.74, 22.56], [-4.48, 3.16, 22.58], [-2.25, 3.17, 24.82], [-4.48, 1.6, 24.83], [-2.26, 6.32, 24.79], [-4.48, 6.19, 27.13], [-2.09, 4.78, 27.0], [-4.48, 2.95, 27.29], [-6.71, 3.11, 7.04], [-8.94, 1.5, 7.02], [-6.7, 6.23, 6.76], [-8.95, 6.32, 9.12], [-6.71, 4.74, 9.18], [-8.95, 3.17, 9.14], [-6.71, 3.16, 11.38], [0.0, 1.58, 11.38], [-6.71, 0.0, 11.38], [-8.95, 0.0, 13.62], [-6.71, 4.75, 13.62], [0.0, 3.16, 13.62], [-6.71, 3.16, 15.86], [0.0, 1.58, 15.86], [-6.71, 0.0, 15.86], [0.0, 0.0, 18.1], [-6.71, 4.75, 18.1], [-8.95, 3.16, 18.1], [-6.71, 3.16, 20.33], [-8.95, 1.58, 20.33], [-6.71, 0.0, 20.33], [-8.95, 6.32, 22.55], [-6.71, 4.74, 22.56], [-0.0, 3.18, 22.55], [-6.71, 3.17, 24.82], [-0.0, 1.57, 24.72], [-6.7, 6.32, 24.78], [-8.95, 6.32, 26.98], [-6.86, 4.77, 26.99], [-0.01, 3.01, 27.02], [-1.51, 4.54, 39.35], [-0.02, 6.11, 38.83], [-1.51, 6.12, 37.81], [-0.02, 1.37, 37.18], [-1.51, 6.12, 35.51], [-0.02, 4.54, 34.88], [-1.51, 4.54, 33.87], [-0.02, 6.12, 33.22], [-1.51, 4.55, 31.55], [-0.02, 6.11, 30.88], [-1.49, 6.12, 29.88], [-0.02, 1.46, 29.36], [-1.51, 1.37, 39.35], [-0.02, 2.95, 38.83], [-1.51, 2.95, 37.81], [-0.02, 4.54, 37.18], [-1.51, 2.95, 35.51], [-0.02, 1.37, 34.88], [-1.51, 1.37, 33.87], [-0.02, 2.96, 33.22], [-1.5, 1.36, 31.56], [-0.02, 2.98, 30.94], [-1.52, 2.96, 29.97], [-0.02, 4.49, 29.28], [-4.49, 4.54, 39.35], [-3.0, 6.11, 38.83], [-4.49, 6.12, 37.81], [-3.0, 1.37, 37.18], [-4.49, 6.12, 35.51], [-3.0, 4.54, 34.88], [-4.49, 4.54, 33.87], [-3.0, 6.12, 33.21], [-4.49, 4.53, 31.55], [-3.0, 6.11, 30.84], [-4.49, 6.11, 29.8], [-2.96, 1.38, 29.23], [-4.49, 1.37, 39.35], [-3.0, 2.95, 38.83], [-4.49, 2.95, 37.81], [-3.0, 4.54, 37.18], [-4.49, 2.95, 35.51], [-3.0, 1.37, 34.88], [-4.49, 1.37, 33.87], [-3.0, 2.95, 33.22], [-4.49, 1.34, 31.54], [-3.0, 2.93, 30.93], [-4.49, 2.93, 30.0], [-3.05, 4.47, 29.28], [-7.47, 4.54, 39.35], [-5.98, 6.11, 38.83], [-7.47, 6.12, 37.81], [-5.98, 1.37, 37.18], [-7.47, 6.12, 35.51], [-5.98, 4.54, 34.88], [-7.47, 4.54, 33.87], [-5.98, 6.12, 33.21], [-7.47, 4.55, 31.55], [-5.98, 6.11, 30.84], [-7.49, 6.12, 29.88], [-6.02, 1.38, 29.23], [-7.47, 1.37, 39.35], [-5.98, 2.95, 38.83], [-7.47, 2.95, 37.81], [-5.98, 4.54, 37.18], [-7.47, 2.95, 35.51], [-5.98, 1.37, 34.88], [-7.47, 1.37, 33.87], [-5.98, 2.95, 33.22], [-7.48, 1.36, 31.56], [-5.98, 2.93, 30.93], [-7.46, 2.96, 29.97], [-5.93, 4.47, 29.28]], "largest_force_eV_per_A": 0.023}, "notes_on_the_results": {"warnings": ["The Fermi level has reached r²SCAN's own valence band, whose carriers hold it back, so the barriers are less sure. The edges are read just behind the relaxed atoms.", "A negative barrier's size isn't reliable, since the edges were corrected after the charge had settled, and the k-mesh misses the band's extremum. It means that there is little or no barrier, and that the other is about the gap."]}, "run_times": ["structure search with the learned potential PET-MAD and D3 (132 atoms): 147 s on 16 vCPUs (AMD EPYC).", "r²SCAN+rVV10 potentials and edges of a bulk crystal in our DFT code (3 atoms): 10 s on 16 vCPUs (Intel Xeon).", "HSE06 band edges of a bulk crystal in our DFT code (3 atoms): 9 s on 16 vCPUs (AMD EPYC).", "r²SCAN+rVV10 relaxation of a slab in our DFT code, 5 runs (60 to 132 atoms): 42 to 606 s each on 16 vCPUs (AMD EPYC, Intel Xeon).", "r²SCAN+rVV10 single point of a slab in our DFT code, 5 runs (60 to 132 atoms): 25 to 550 s each on 16 vCPUs (Intel Xeon)."]}